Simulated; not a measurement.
{"formula": "Y6ZnSi2", "space_group": "Immm", "property": "plasma frequency and Fermi velocity", "method": {"name": "r²SCAN", "program": "The DFT code and BoltzTraP2 26.3.1", "known_error": "In our tests on 28 metals, its plasma frequencies missed the measured ones by 13% in the median and were mostly too high, most of all in the magnets Fe and FeSn, at 1.7 and 2.6 times the measured."}, "notes": ["BoltzTraP2 interpolated the bands from 4331 irreducible k-points. The sums over the Fermi surface are at 300 K, without spin–orbit coupling. The plasma frequency is Drude's, unscreened. All electrons are taken to have one mean free path λ, which isn't calculated. Correlations that make electrons heavier are left out."], "structure": {"cell": {"a": 9.551, "b": 9.601, "c": 10.17}, "sites": [["Y", "8l", 0, 0.2985, 0.3248], ["Y", "8m", 0.1931, 0, 0.2498], ["Y", "8n", 0.1755, 0.2661, 0], ["Zn", "2a", 0, 0, 0], ["Zn", "2c", 0.5, 0.5, 0], ["Si", "4e", 0.3509, 0, 0], ["Si", "4j", 0.5, 0, 0.383]], "relaxed_in": "r²SCAN", "starting_structure": "a guess, made by putting other elements into a known structure and scaling its cell"}, "values": {"plasma_frequency_eV": 1.31, "rms_fermi_velocity_1e5_m_per_s": 1.85, "resistivity_times_mean_free_path_1e-16_ohm_m2": 56.9, "lowest_plasma_frequency_eV": 1.15, "highest_plasma_frequency_eV": 1.39, "resistivity_times_mean_free_path_along_best_axis_1e-16_ohm_m2": 49.6, "resistivity_times_mean_free_path_along_worst_axis_1e-16_ohm_m2": 68.7}, "ground_state": {"method": "r²SCAN", "program": "dft", "energy_above_hull_meV_per_atom": 24, "magnetic_order": "none"}, "notes_on_the_results": {"notes": ["The plasma frequency is 1.39 eV along a, 1.37 along c and 1.15 along b, with a root mean square of 1.31. On their own k-mesh, these sums have 0.50 states per eV and atom at the Fermi level.", "The resistivity times λ is 49.6 × 10⁻¹⁶ Ω m² along c, 55.6 along a and 68.7 along b, with a harmonic mean of 56.9."]}, "run_times": {"this_property": ["r²SCAN single point with band energies, 15 runs (18 atoms, 96 k-points): from 12 s (bands at 38 k-points) to 2.0 min (bands at 1,083 k-points) on 16 vCPUs, summing to 15 min.", "BoltzTraP2, band interpolation and Boltzmann transport, 5 runs (18 atoms, 9 bands): from 2 s (216 irreducible k-points) to 20 s (1,530 irreducible k-points) on 4 vCPUs (AMD EPYC), summing to 32 s.", "BoltzTraP2, band interpolation and Boltzmann transport (18 atoms, 9 bands, 4,331 irreducible k-points): 81 s on 32 vCPUs (AMD EPYC).", "Together these used 4.8 vCPU-hours."]}}